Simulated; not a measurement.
{"series": "Adsorption of the compounds MCp2 on GaN(0001), with NH₂ on three in four of the top Ga atoms and NH₃ on the rest", "what_changes": "the central atom M", "about": "These values are gathered from the members' own records, and the series may have further members that aren't given here. A pair of members is compared in the methods that have both. The methods disagree on it if two put it in opposite orders, each by more than any stated margin, and it's otherwise too close to tell if one is within that margin. Signs are counted likewise. A percentage is null where the mean size is within the margin. Agreement between methods doesn't show that they're right.", "quantities": [{"quantity": "adsorption energy, in eV", "methods_and_checks": ["Plane-wave PAW DFT, with one adsorbate in a periodic slab's cell. A learned potential proposed the poses, r²SCAN+rVV10 relaxed the best, and the other functionals took its lowest structure, which they relaxed again on metals and left as it was elsewhere, so another form may be lower in them. Each value is for the lowest structure found in which the adsorbate stays whole, counted from the clean slab and the free adsorbate, and is negative for binding. A member that reacted in every start, or in effect in its lowest structure, is missing. Reactions weren't searched for and no barrier was calculated, so a member with no remark on a lower product may be only metastable too. Members can also differ in their cell, as each one's coverage shows, and unlike surfaces in their slab's thickness and in how fully they're ended."], "members": [{"member": "MgCp2", "note": "1.0 per nm²; no bond to the surface; its class is unchecked against measurements", "r²SCAN+rVV10": -0.52, "rev-vdW-DF2": -0.42, "RPBE-D3": -0.5, "HSE06-D3": -0.55, "ωB97M-V": -0.57}, {"member": "CoCp2", "note": "1.0 per nm²; no bond to the surface; its class is unchecked against measurements", "r²SCAN+rVV10": -0.53, "rev-vdW-DF2": -0.43, "RPBE-D3": -0.42, "HSE06-D3": -0.49, "ωB97M-V": -0.56}, {"member": "RuCp2", "note": "1.0 per nm²; no bond to the surface; its class is unchecked against measurements", "r²SCAN+rVV10": -0.54, "rev-vdW-DF2": -0.43, "RPBE-D3": -0.52, "HSE06-D3": -0.57, "ωB97M-V": -0.59}], "agreement": {"margin": 0.05, "all methods": {"on_each_member's_sign": {"agree": 3, "disagree": 0}, "on_each_pair's_order": {"agree": 0, "disagree": 0, "too_close_to_tell": 3}}, "rev-vdW-DF2 against r²SCAN+rVV10": {"on_each_member's_sign": {"agree": 3, "disagree": 0}, "on_each_pair's_order": {"agree": 0, "disagree": 0, "too_close_to_tell": 3}, "mean_difference": 0.103, "mean_absolute_difference_as_percent_of_the_mean_size": 19.5, "mean_absolute_difference_in_changes_between_members_as_percent_of_their_mean_size": null}, "RPBE-D3 against r²SCAN+rVV10": {"on_each_member's_sign": {"agree": 3, "disagree": 0}, "on_each_pair's_order": {"agree": 0, "disagree": 0, "too_close_to_tell": 3}, "mean_difference": 0.05, "mean_absolute_difference_as_percent_of_the_mean_size": 9.4, "mean_absolute_difference_in_changes_between_members_as_percent_of_their_mean_size": null}, "HSE06-D3 against r²SCAN+rVV10": {"on_each_member's_sign": {"agree": 3, "disagree": 0}, "on_each_pair's_order": {"agree": 0, "disagree": 0, "too_close_to_tell": 3}, "mean_difference": -0.00667, "mean_absolute_difference_as_percent_of_the_mean_size": 6.3, "mean_absolute_difference_in_changes_between_members_as_percent_of_their_mean_size": null}, "ωB97M-V against r²SCAN+rVV10": {"on_each_member's_sign": {"agree": 3, "disagree": 0}, "on_each_pair's_order": {"agree": 0, "disagree": 0, "too_close_to_tell": 3}, "mean_difference": -0.0433, "mean_absolute_difference_as_percent_of_the_mean_size": 8.2, "mean_absolute_difference_in_changes_between_members_as_percent_of_their_mean_size": null}}}]}